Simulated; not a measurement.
{"material": "Fm-3m ZrO₂(111) on Cmcm InBr(111)", "family": "junctions of semiconductors and insulators", "design": {"substrate": "InBr", "film": "ZrO2 Fm-3m", "fit": 1}, "method": "One abrupt interface between two stoichiometric slabs in vacuum, at 0 K, with the film strained to the substrate. Indices are on the axes of each space group's standard setting. Each crystal was relaxed beforehand in r²SCAN+rVV10 in VASP. The learned potential PET-MAD ranked its faces and endings, and with D3 chose the arrangement, and but for magnetic metals and some other magnets set the film's thinning and inner displacements and each slab's far face, which DFT holds as they are. r²SCAN+rVV10 in our DFT code (PAW, 480 eV, dipole correction) relaxed up to 6 Å on each side of the interface, and the same atoms of each slab alone, for up to three pairs of endings. The values are those of the pair with the highest work of separation less the cost of its two cuts, which is the potential's less what the bare slabs gain in DFT. Band edges are those of the unstrained bulk crystals in HSE06, plus any spin–orbit shift from r²SCAN in VASP, lined up by the atoms' potentials in each slab's middle, and followed to the interface along any field there.", "check_against_measurements": {"summary": "The valence offsets were compared with published measurements on 103 pairs, whatever face was measured, and the conduction offsets on 40, many of them derived from measured gaps. They were 0.91 and 0.93 eV off (root mean square). Half of the valence offsets were within 0.38 eV, but 19 missed by over 1 eV, and the worst by 3.9 eV. Sorted afterwards, those with a face that is said to be made neutral by a partly filled plane, or with a warning of a field, did no better than predicting no change, and those with a gap of over 6 eV were about 1.2 eV off. The work and the dipole are unchecked. About a fifth of the library was added after this comparison: most of its magnets, ordered alloys and semimetals, every crystal of over 24 atoms, and those with Pr, Nd or a noble gas.", "properties": {"valence offset": {"bar": "missed, with a mean error in a change of 0.92 eV, against a bar of 0.35 and 1.76 for predicting no change", "least_change_taken_as_resolved": "0.95 eV"}, "conduction offset": {"bar": "missed, with a mean error in a change of 0.70 eV, against a bar of 0.35 and 1.42 for predicting no change", "least_change_taken_as_resolved": "0.95 eV"}}}, "known_limit": "Our DFT code often warns that a k-mesh, which is shifted off Γ, lacks the crystal's symmetry. For 107 bulk crystals with that warning, the HSE06 gaps were within 0.1 eV of VASP's. Its effect on the slabs is untested.", "warnings": ["Nothing tests how far the two crystals would react in time, or whether this interface could be grown. Other faces, endings or oxygen contents can give very different values."], "caution": "Some of these results are doubtful; see the notes after them.", "substrate": {"formula": "InBr", "space_group": "Cmcm", "lattice_lengths_A": [4.499, 12.216, 4.54], "face": "(111)", "cells_in_the_ending": 1, "outer_planes_before_relaxing": "InBr, InBr at 0.8 Å", "on_the_relaxed_bare_face": "each element's outermost atom lies at a depth of 0.0 Å for In and 0.2 Å for Br", "hse06_gap_eV": 1.31, "r2scan_rvv10_gap_without_spin_orbit_coupling_eV": 1.1, "spin_orbit_coupling_included": true, "bare_ionisation_energy_eV": 4.71, "bare_electron_affinity_eV": 3.41}, "film": {"formula": "ZrO2", "space_group": "Fm-3m", "lattice_lengths_A": [5.081, 5.081, 5.081], "face": "(111)", "cells_in_the_ending": 1, "outer_planes_before_relaxing": "O, Zr at 0.7 Å, O at 1.5 Å, O at 2.9 Å", "on_the_relaxed_bare_face": "each element's outermost atom lies at a depth of 0.0 Å for O and 0.8 Å for Zr", "note": "The lattice lengths are the unstrained crystal's, and the bare levels the strained film's.", "hse06_gap_eV": 5.0, "r2scan_rvv10_gap_without_spin_orbit_coupling_eV": 3.89, "spin_orbit_coupling_included": true, "bare_ionisation_energy_eV": 7.81, "bare_electron_affinity_eV": 2.81}, "fit": "7 cells of ZrO₂(111) on 2 of InBr(111), with [1-21] along [10-1], in 80.7 Å² and 211 atoms; the film is strained by +2.7% and +0.4% in the plane and −1.4% along its normal", "values": {"valence_offset_eV": -3.17, "conduction_offset_eV": 0.52, "work_of_separation_J_per_m2": 0.5, "shortest_distance_across_A": 2.27, "interface_dipole_eV": -0.08, "alignment": "straddling (type I), with the lower conduction edge in InBr and the higher valence edge in InBr"}, "standard_errors": {}, "definitions": {"valence_offset_eV": "The film's valence edge less the substrate's.", "conduction_offset_eV": "The film's conduction edge less the substrate's.", "work_of_separation_J_per_m2": "The energy to part the interface into two relaxed slabs, with the film still strained.", "shortest_distance_across_A": "The shortest distance between an atom of the substrate and one of the film.", "interface_dipole_eV": "How far joining raises the film's levels against the substrate's, from where a common vacuum level puts them."}, "search": ["the learned potential PET-MAD, with D3's dispersion, relaxed 32 placings, and has a work of separation of 0.59 J/m² for this one", "InBr ends, before relaxing and in one cell of its face, in InBr, InBr at 0.8 Å", "ZrO₂ ends, before relaxing and in one cell of its face, in O, Zr at 0.7 Å, O at 1.5 Å, O at 2.9 Å"], "other_endings": [], "bonding": "shortest distance across 2.27 Å (O–In, the film's atom first); contacts within 1.17 times their covalent radii and 0.7 Å of both atoms' shortest: O–In 3.7 per nm² at 2.27–2.41 Å, Zr–Br 2.5 per nm² at 2.88–2.92 Å", "structure": {"cell_A": [[6.392, 0.0, 0.0], [-3.167, 12.627, 0.0], [0.0, 0.0, 57.6]], "symbols": "In Br Br In In Br Br In In Br Br In In Br Br In In Br Br In In Br Br In In Br Br In In Br Br In In Br Br In In Br Br In In Br Br In In Br Br In In Br Br In In Br Br In In Br Br In In Br Br In O Zr O O Zr O O Zr O O Zr O O Zr O O Zr O O Zr O O Zr O O Zr O O Zr O O Zr O O Zr O O Zr O O Zr O O Zr O O Zr O O Zr O O Zr O O Zr O O Zr O O Zr O O Zr O O Zr O O Zr O O Zr O O Zr O O Zr O O Zr O O Zr O O Zr O O Zr O O Zr O O Zr O O Zr O O Zr O O Zr O O Zr O O Zr O O Zr O O Zr O O Zr O O Zr O O Zr O O Zr O O Zr O O Zr O O Zr O O Zr O O Zr O", "substrate_atoms": 64, "positions_from_the_learned_potential_A": [[-0.9, 5.52, 7.01], [2.43, 5.03, 7.2], [5.62, 2.62, 7.8], [2.36, 2.21, 7.94], [3.93, 0.03, 10.01], [-0.88, 5.81, 10.12], [2.3, 3.43, 10.8], [5.51, 2.88, 10.92], [0.66, 0.84, 13.19], [3.86, 0.27, 13.34], [-0.92, 4.27, 13.94], [2.27, 3.7, 14.09], [3.89, 1.65, 16.28], [0.69, 1.08, 16.43], [2.3, 5.08, 17.03], [-0.89, 4.5, 17.18], [0.72, 2.46, 19.37], [3.92, 1.89, 19.52], [-0.86, 5.89, 20.13], [2.33, 5.31, 20.28], [3.94, 3.27, 22.46], [0.75, 2.7, 22.61], [3.94, 0.38, 23.22], [-0.83, 6.12, 23.37], [0.83, 4.25, 25.6], [4.17, 3.63, 25.71], [1.16, 1.35, 26.05], [4.11, 0.76, 26.36], [4.23, 4.82, 29.32], [0.54, 4.06, 28.82], [3.5, 1.93, 29.61], [0.65, 1.3, 29.46], [-2.48, 11.83, 7.01], [0.85, 11.35, 7.2], [4.04, 8.93, 7.8], [0.78, 8.53, 7.94], [2.34, 6.34, 10.01], [-2.46, 12.12, 10.12], [0.72, 9.75, 10.8], [3.93, 9.19, 10.92], [-0.92, 7.16, 13.19], [2.27, 6.58, 13.34], [-2.5, 10.58, 13.94], [0.69, 10.01, 14.09], [2.3, 7.97, 16.28], [-0.89, 7.39, 16.43], [0.72, 11.39, 17.03], [-2.48, 10.82, 17.18], [-0.86, 8.77, 19.37], [2.33, 8.2, 19.52], [-2.45, 12.2, 20.13], [0.75, 11.63, 20.28], [2.36, 9.58, 22.46], [-0.83, 9.01, 22.61], [2.36, 6.7, 23.22], [-2.42, 12.43, 23.37], [-0.89, 10.23, 25.61], [1.93, 9.55, 25.52], [-1.23, 7.43, 26.21], [2.47, 6.73, 27.25], [3.23, 11.27, 27.89], [0.14, 11.01, 28.81], [3.4, 8.84, 29.58], [0.37, 8.26, 29.37], [5.62, 1.83, 50.59], [3.33, 1.83, 49.81], [4.52, 3.63, 49.09], [3.4, 1.83, 47.69], [4.48, 3.63, 46.96], [5.53, 1.83, 46.26], [4.44, 3.64, 44.79], [5.5, 1.84, 44.08], [3.38, 1.84, 43.36], [5.5, 1.84, 41.9], [3.37, 1.84, 41.18], [4.45, 3.64, 40.47], [3.37, 1.84, 39.0], [4.44, 3.64, 38.29], [5.51, 1.84, 37.58], [4.5, 3.67, 36.02], [5.49, 1.86, 35.39], [3.27, 1.83, 34.76], [5.21, 2.12, 33.24], [3.33, 1.72, 32.58], [4.7, 4.21, 31.41], [-0.76, 5.44, 50.59], [3.34, 5.44, 49.81], [4.52, 7.24, 49.09], [3.4, 5.44, 47.69], [4.49, 7.24, 46.96], [-0.86, 5.44, 46.26], [4.45, 7.25, 44.79], [-0.88, 5.44, 44.08], [3.38, 5.44, 43.36], [-0.88, 5.44, 41.9], [3.38, 5.44, 41.18], [4.45, 7.25, 40.47], [3.38, 5.44, 39.0], [4.45, 7.25, 38.29], [-0.88, 5.44, 37.58], [4.49, 7.2, 36.07], [-0.78, 5.45, 35.48], [3.13, 5.46, 34.62], [-1.0, 5.4, 33.43], [3.39, 5.51, 32.57], [4.55, 7.19, 31.85], [2.43, 3.63, 50.59], [0.14, 3.64, 49.81], [1.32, 5.44, 49.09], [0.2, 3.64, 47.69], [1.29, 5.44, 46.96], [2.33, 3.64, 46.26], [1.25, 5.44, 44.79], [2.31, 3.64, 44.08], [0.18, 3.64, 43.36], [2.31, 3.64, 41.9], [0.18, 3.64, 41.18], [1.25, 5.44, 40.47], [0.18, 3.64, 39.0], [1.25, 5.44, 38.29], [2.31, 3.64, 37.58], [1.19, 5.43, 36.15], [2.31, 3.62, 35.38], [0.36, 3.61, 34.57], [2.46, 3.55, 32.98], [0.12, 3.75, 32.47], [1.17, 5.51, 31.89], [-0.75, 9.05, 50.59], [3.35, 9.05, 49.81], [-1.86, 10.85, 49.09], [3.41, 9.05, 47.69], [-1.9, 10.85, 46.96], [-0.85, 9.05, 46.26], [-1.94, 10.86, 44.79], [-0.87, 9.05, 44.08], [3.39, 9.05, 43.36], [-0.88, 9.05, 41.9], [3.39, 9.05, 41.18], [-1.93, 10.86, 40.47], [3.39, 9.05, 39.0], [-1.93, 10.86, 38.29], [-0.87, 9.05, 37.58], [-1.95, 10.9, 36.08], [-0.9, 9.07, 35.47], [3.39, 9.03, 34.79], [-0.96, 9.08, 33.37], [3.59, 9.02, 32.56], [-1.95, 10.92, 31.83], [2.44, 7.24, 50.59], [0.15, 7.24, 49.81], [1.33, 9.04, 49.09], [0.21, 7.24, 47.69], [1.3, 9.05, 46.96], [2.34, 7.24, 46.26], [1.25, 9.05, 44.79], [2.32, 7.25, 44.08], [0.19, 7.25, 43.36], [2.32, 7.25, 41.9], [0.19, 7.25, 41.18], [1.26, 9.05, 40.47], [0.19, 7.25, 39.0], [1.26, 9.05, 38.29], [2.32, 7.25, 37.58], [1.21, 9.08, 36.11], [2.32, 7.28, 35.39], [0.27, 7.26, 34.67], [2.33, 7.43, 33.13], [0.15, 7.22, 32.59], [0.65, 8.99, 31.51], [2.42, 0.03, 50.59], [0.13, 0.03, 49.81], [1.32, 1.83, 49.09], [0.2, 0.03, 47.69], [1.28, 1.83, 46.96], [2.33, 0.03, 46.26], [1.24, 1.84, 44.79], [2.3, 0.03, 44.08], [0.18, 0.03, 43.36], [2.3, 0.03, 41.9], [0.17, 0.03, 41.18], [1.25, 1.84, 40.47], [0.17, 0.03, 39.0], [1.24, 1.84, 38.29], [2.31, 0.03, 37.58], [1.14, 1.77, 36.1], [2.33, 0.04, 35.44], [0.02, 0.01, 34.53], [2.26, 0.11, 33.23], [-3.07, 12.53, 32.5], [0.85, 1.77, 31.68], [2.45, 10.85, 50.59], [0.16, 10.85, 49.81], [4.51, 0.03, 49.09], [0.22, 10.85, 47.69], [4.47, 0.03, 46.96], [2.35, 10.85, 46.26], [4.43, 0.03, 44.79], [2.33, 10.86, 44.08], [0.2, 10.86, 43.36], [2.32, 10.86, 41.9], [0.2, 10.86, 41.18], [4.44, 0.03, 40.47], [0.19, 10.86, 39.0], [4.43, 0.03, 38.29], [2.33, 10.86, 37.58], [4.41, 0.04, 36.1], [2.28, 10.82, 35.39], [0.2, 10.91, 34.63], [2.24, 10.56, 33.17], [0.18, 10.82, 32.51], [1.3, 12.55, 31.89]], "relaxed_positions_A": [[-0.9, 5.52, 7.01], [2.43, 5.03, 7.2], [5.62, 2.62, 7.8], [2.36, 2.21, 7.94], [3.93, 0.03, 10.01], [-0.88, 5.81, 10.12], [2.3, 3.43, 10.8], [5.51, 2.88, 10.92], [0.66, 0.84, 13.19], [3.86, 0.27, 13.34], [-0.92, 4.27, 13.94], [2.27, 3.7, 14.09], [3.89, 1.65, 16.28], [0.69, 1.08, 16.43], [2.3, 5.08, 17.03], [-0.89, 4.5, 17.18], [0.72, 2.46, 19.37], [3.92, 1.89, 19.52], [-0.86, 5.89, 20.13], [2.33, 5.31, 20.28], [3.94, 3.27, 22.46], [0.75, 2.7, 22.61], [3.94, 0.38, 23.22], [-0.83, 6.12, 23.37], [0.84, 4.23, 25.49], [4.24, 3.61, 25.81], [1.22, 1.37, 26.14], [4.13, 0.73, 26.35], [4.33, 4.93, 29.25], [0.62, 4.05, 28.92], [3.56, 1.97, 29.63], [0.73, 1.29, 29.42], [-2.48, 11.83, 7.01], [0.85, 11.35, 7.2], [4.04, 8.93, 7.8], [0.78, 8.53, 7.94], [2.34, 6.34, 10.01], [-2.46, 12.12, 10.12], [0.72, 9.75, 10.8], [3.93, 9.19, 10.92], [-0.92, 7.16, 13.19], [2.27, 6.58, 13.34], [-2.5, 10.58, 13.94], [0.69, 10.01, 14.09], [2.3, 7.97, 16.28], [-0.89, 7.39, 16.43], [0.72, 11.39, 17.03], [-2.48, 10.82, 17.18], [-0.86, 8.77, 19.37], [2.33, 8.2, 19.52], [-2.45, 12.2, 20.13], [0.75, 11.63, 20.28], [2.36, 9.58, 22.46], [-0.83, 9.01, 22.61], [2.36, 6.7, 23.22], [-2.42, 12.43, 23.37], [-0.83, 10.26, 25.54], [2.0, 9.5, 25.56], [-1.12, 7.44, 26.22], [2.51, 6.66, 26.99], [3.18, 11.28, 27.8], [0.16, 11.01, 28.95], [3.37, 8.87, 29.59], [0.33, 8.23, 29.32], [5.64, 1.85, 50.55], [3.35, 1.86, 49.78], [4.53, 3.66, 49.06], [3.41, 1.86, 47.66], [4.5, 3.66, 46.93], [5.54, 1.86, 46.23], [4.46, 3.66, 44.76], [5.52, 1.86, 44.04], [3.39, 1.86, 43.33], [5.52, 1.86, 41.86], [3.39, 1.86, 41.15], [4.46, 3.66, 40.44], [3.39, 1.86, 38.97], [4.46, 3.67, 38.26], [5.52, 1.86, 37.55], [4.52, 3.7, 36.0], [5.5, 1.9, 35.31], [3.31, 1.84, 34.75], [5.22, 2.14, 33.18], [3.27, 1.72, 32.53], [4.74, 4.26, 31.39], [-0.74, 5.46, 50.55], [3.36, 5.46, 49.78], [4.54, 7.27, 49.06], [3.42, 5.46, 47.66], [4.5, 7.27, 46.93], [-0.84, 5.46, 46.23], [4.46, 7.27, 44.76], [-0.86, 5.47, 44.04], [3.4, 5.47, 43.33], [-0.87, 5.47, 41.86], [3.4, 5.47, 41.15], [4.47, 7.27, 40.44], [3.39, 5.47, 38.97], [4.47, 7.27, 38.26], [-0.86, 5.47, 37.55], [4.52, 7.23, 36.05], [-0.77, 5.47, 35.43], [3.18, 5.51, 34.63], [-0.99, 5.44, 33.41], [3.41, 5.55, 32.55], [4.58, 7.21, 31.8], [2.45, 3.66, 50.55], [0.16, 3.66, 49.78], [1.34, 5.46, 49.06], [0.22, 3.66, 47.66], [1.3, 5.46, 46.93], [2.35, 3.66, 46.23], [1.26, 5.47, 44.76], [2.33, 3.67, 44.04], [0.2, 3.66, 43.33], [2.32, 3.66, 41.86], [0.2, 3.67, 41.15], [1.27, 5.47, 40.44], [0.19, 3.66, 38.97], [1.27, 5.47, 38.26], [2.33, 3.66, 37.55], [1.2, 5.45, 36.13], [2.32, 3.66, 35.29], [0.36, 3.63, 34.53], [2.57, 3.61, 33.05], [0.09, 3.77, 32.4], [1.2, 5.53, 31.92], [-0.74, 9.07, 50.55], [3.37, 9.07, 49.78], [-1.84, 10.87, 49.06], [3.43, 9.07, 47.66], [-1.88, 10.87, 46.93], [-0.83, 9.07, 46.23], [-1.92, 10.88, 44.76], [-0.86, 9.08, 44.04], [3.41, 9.08, 43.33], [-0.86, 9.08, 41.86], [3.41, 9.08, 41.15], [-1.91, 10.88, 40.44], [3.4, 9.08, 38.97], [-1.92, 10.88, 38.26], [-0.85, 9.08, 37.55], [-1.92, 10.93, 36.05], [-0.89, 9.1, 35.42], [3.38, 9.07, 34.81], [-0.99, 9.1, 33.34], [3.58, 9.05, 32.45], [-1.92, 10.96, 31.79], [2.46, 7.27, 50.55], [0.17, 7.27, 49.78], [1.35, 9.07, 49.06], [0.23, 7.27, 47.66], [1.31, 9.07, 46.93], [2.36, 7.27, 46.23], [1.27, 9.08, 44.76], [2.34, 7.27, 44.04], [0.21, 7.27, 43.33], [2.33, 7.27, 41.86], [0.21, 7.27, 41.15], [1.28, 9.08, 40.44], [0.2, 7.27, 38.97], [1.28, 9.08, 38.26], [2.34, 7.27, 37.55], [1.2, 9.11, 36.1], [2.33, 7.32, 35.35], [0.29, 7.29, 34.63], [2.37, 7.46, 33.12], [0.17, 7.24, 32.55], [0.71, 9.01, 31.55], [2.44, 0.05, 50.55], [0.15, 0.05, 49.78], [1.33, 1.85, 49.06], [0.21, 0.05, 47.66], [1.3, 1.86, 46.93], [2.34, 0.05, 46.23], [1.26, 1.86, 44.76], [2.32, 0.06, 44.04], [0.19, 0.06, 43.33], [2.32, 0.06, 41.86], [0.19, 0.06, 41.15], [1.26, 1.86, 40.44], [0.19, 0.06, 38.97], [1.26, 1.86, 38.26], [2.32, 0.06, 37.55], [1.16, 1.8, 36.07], [2.35, 0.06, 35.4], [0.0, 0.04, 34.5], [2.25, 0.12, 33.24], [-3.06, 12.57, 32.47], [0.98, 1.83, 31.76], [2.46, 10.87, 50.55], [0.18, 10.88, 49.78], [4.52, 0.05, 49.06], [0.24, 10.88, 47.66], [4.49, 0.05, 46.93], [2.37, 10.88, 46.23], [4.45, 0.06, 44.76], [2.34, 10.88, 44.04], [0.22, 10.88, 43.33], [2.34, 10.88, 41.86], [0.21, 10.88, 41.15], [4.45, 0.06, 40.44], [0.21, 10.88, 38.97], [4.45, 0.06, 38.26], [2.35, 10.88, 37.55], [4.42, 0.05, 36.09], [2.29, 10.84, 35.33], [0.23, 10.91, 34.59], [2.29, 10.6, 33.13], [0.19, 10.83, 32.45], [1.29, 12.57, 31.91]], "largest_force_eV_per_A": 0.065}, "notes_on_the_results": {"warnings": ["The joined cell has rearranged, moving an atom of In in InBr by 1.2 Å, and another search could end elsewhere."]}, "run_times": ["structure search with the learned potential PET-MAD and D3 (211 atoms): 703 s on 16 vCPUs (AMD EPYC).", "r²SCAN+rVV10 potentials and edges of a bulk crystal in our DFT code, 2 runs (3 to 4 atoms): 3 to 7 s each on 16 vCPUs (AMD EPYC).", "HSE06 band edges of a bulk crystal in our DFT code, 2 runs (3 to 4 atoms): 7 to 8 s each on 16 vCPUs (AMD EPYC, Intel Xeon).", "r²SCAN+rVV10 relaxation of a slab in our DFT code, 4 runs (64 to 211 atoms): 63 to 4,170 s each on 16 vCPUs (Intel Xeon).", "r²SCAN+rVV10 single point of a slab in our DFT code, 3 runs (64 to 211 atoms): 51 to 268 s each on 16 vCPUs (Intel Xeon)."]}